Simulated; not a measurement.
{"property": "nucleation of a metal on a surface: a small cluster, flat against heaped", "metal": "Ti", "atoms": 5, "substrate": "monolayer MoSe₂", "series": ["Ti clusters on monolayer MoSe₂, by the number of atoms", "Clusters of 5 atoms on monolayer MoSe₂, by the metal", "Clusters of 5 Ti atoms, by the substrate"], "slab": "It's one free-standing layer. Its cell has 48 atoms.", "method": "Plane-wave PAW DFT, with a dipole correction, a 2×2 k-mesh and 0.03 eV of Gaussian smearing, from which the energies are extrapolated to none. r²SCAN+rVV10 (cutoff 450 eV) chose the structures. PBEsol (420 eV) and rev-vdW-DF2 (420 eV) relaxed those again wherever they give a value, with no wider search. Each of these has its own lattice constant. In the DFT code each final energy had a search for lower electronic states with collinear spins, which doesn't try every magnetic order. There is no spin–orbit, zero-point or thermal term, and no vibrations were calculated. The free atom is in each method's lowest state, which needn't be the real atom's.", "search": "The learned potentials PET-MAD-S v1.6.0 and PET-OMat-S v1.0.0 (with D3) and a third one relaxed 470 random, grown and altered starts, and any that split or came within 4.3 Å of its periodic image was dropped. r²SCAN+rVV10 at 450 eV on a 1×1 k-mesh shifted off Γ began to relax 25 of their low structures, and went on with 7, of which 4 had the full settings. A potential also chose some of the relaxations' steps, but every structure here ends on DFT's own forces (at most 0.06 eV/Å, or 0.08 in the other relaxed methods).", "definitions": "A cluster is heaped if an atom sits on top of others, or stands over 1.2 Å above one and clearly further from the slab, so an upright one counts. Any other is called flat, and can be tilted, puckered or even three-dimensional. Either may be a saddle. One under which a bond of the slab has parted counts apart, as reacted. Reactions, alloying and defects weren't searched for. But for their difference, the energies are of the lower of flat and heaped, and a positive binding is a gain.", "known_errors": "This method missed our own marks against measurements. In r²SCAN+rVV10, dimers' binding on metals had a median error of 47% (0.09 eV; always guessing the measured median gives 34%), too strong in 6 of 14, with the right sign in 10 of 11 changes over 0.1 eV. Lone atoms' binding, nearly all on metals, had a median error of 26% (0.53 eV; always guessing the measured median gives 15%), too strong in 21 of 26, with the right sign in 48 of 62 changes over 0.1 eV. Whether the flat cluster of six is the lower gave the observed wetting in 50 of 59 pairs, and wrongly said 'wets' in 9 and 'does not wet' in 0, while guessing that metals alone are wetted gets 50. No nitride, silica or passivated face was among these. A search of twice the effort from another seed, on 25 random pairs of this sort, ended over 0.1 eV lower for 8 of 129 structures and as much higher for 1 (by at most 1.2 eV, or 11% of that one's binding against free atoms). It found 6 forms that the first hadn't, and missed 3. With a denser mesh (and a metal one layer thicker) or a wider sheet, the binding per atom of 12 clusters of four against free atoms moved by at most 0.09 eV (2%). Heaped less flat moved by at most 0.11 eV (10% of its mean size), but for one case whose new search missed the lowest heap, by 2.0 eV.", "doubts": ["Some of these results are doubtful; see the notes after them."], "energies_eV": {"heaped less flat, for the whole cluster (positive if flat is lower)": {"r²SCAN+rVV10": -0.41, "PBEsol": 0.0, "rev-vdW-DF2": -0.24}, "binding per atom, against lone adatoms": {"r²SCAN+rVV10": 1.12}, "binding of the last atom, against a lone adatom": {"r²SCAN+rVV10": 1.5}, "energy per atom over the bulk metal": {"r²SCAN+rVV10": 1.79, "PBEsol": 1.85, "rev-vdW-DF2": 1.81}, "binding per atom, against free atoms": {"r²SCAN+rVV10": 3.09, "PBEsol": 3.97, "rev-vdW-DF2": 3.58}, "binding against two clusters, of 3 and 2 atoms": {"r²SCAN+rVV10": 1.76, "PBEsol": 1.51, "rev-vdW-DF2": 1.64}}, "agreement_on_the_sign": {"heaped less flat, for the whole cluster (positive if flat is lower)": "too close to tell, as a value is within 0.05 eV of zero", "binding per atom, against lone adatoms": "all 3 methods agree"}, "reacted_over_the_lowest_intact_in_r²SCAN+rVV10_eV": -3.94, "structures_in_r²SCAN+rVV10": {"surface_cell_ang": [[13.22, 0.0], [6.61, 11.44]], "flat": {"shape": "planar", "raised_atoms": 0, "distances_between_neighbours_ang": [2.78, 2.78, 2.84, 2.84, 3.0, 3.0, 3.24], "each_atom's_nearest_in_the_slab_ang": ["Se 2.42, Se 2.42, Se 2.71", "Se 2.43, Se 2.43, Se 2.72", "Se 2.37, Se 2.56, Se 2.56", "Se 2.43, Se 2.43, Se 2.72", "Se 2.42, Se 2.42, Se 2.71"], "heights_over_the_clean_slab's_highest_atom_but_H_ang": [1.64, 1.59, 1.64], "largest_move_of_a_slab_atom_but_H_ang": 0.25, "bader_charge_e": 3.95, "atoms'_Hirshfeld_moments_muB": [1.4, -1.1, 0.0, 1.1, -1.4], "moment_of_the_cell_muB": 0.0, "highest_filled_and_lowest_empty_level_on_the_mesh_from_the_vacuum_eV": [-3.49, -3.25], "binding_within_the_cluster_lifted_off_and_frozen_eV": 7.0, "binding_of_that_frozen_cluster_to_the_slab_eV": 8.02, "distance_to_its_periodic_image_ang": 7.2, "atoms_from_its_middle_ang": ["Ti -2.35 2.10 -0.01", "Ti 0.43 2.12 0.02", "Ti -0.78 -0.45 -0.02", "Ti 2.05 -0.69 0.02", "Ti 0.65 -3.09 -0.01"], "nearest_slab_atoms_ang": ["Se 0.70 0.40 -1.68", "Se -1.12 -2.48 -1.55", "Se -0.96 3.45 -1.46", "Se -2.70 0.27 -1.55", "Se 2.51 -2.56 -1.46", "Se 0.67 -5.31 -1.56", "Se -4.27 3.24 -1.56", "Se 3.96 0.37 -1.60", "Se 2.30 3.25 -1.60", "Mo 0.67 -3.40 -3.26", "Mo -2.61 2.28 -3.26", "Mo -0.97 -0.56 -3.34", "Mo 0.65 2.32 -3.32", "Mo 2.33 -0.60 -3.32"]}, "heaped": {"shape": "three-dimensional", "raised_atoms": 1, "distances_between_neighbours_ang": [2.48, 2.48, 2.69, 2.7, 2.71, 2.86, 2.95, 2.95, 3.1], "each_atom's_nearest_in_the_slab_ang": ["Se 2.39, Se 2.39, Se 2.69", "Se 2.46, Se 2.46, Se 2.60", "Se 3.76", "Se 2.46, Se 2.46, Se 2.60", "Se 2.50"], "heights_over_the_clean_slab's_highest_atom_but_H_ang": [3.51, 2.34], "largest_move_of_a_slab_atom_but_H_ang": 0.32, "bader_charge_e": 2.84, "atoms'_Hirshfeld_moments_muB": [0.7, 0.8, 1.6, 0.8, 1.5], "moment_of_the_cell_muB": 6.0, "highest_filled_and_lowest_empty_level_on_the_mesh_from_the_vacuum_eV": [-3.58, -3.26], "binding_within_the_cluster_lifted_off_and_frozen_eV": 9.44, "binding_of_that_frozen_cluster_to_the_slab_eV": 5.99, "distance_to_its_periodic_image_ang": 9.5, "atoms_from_its_middle_ang": ["Ti -2.03 1.17 -0.53", "Ti -0.64 -1.42 -0.52", "Ti -0.18 0.10 1.37", "Ti 0.91 1.26 -0.52", "Ti 1.94 -1.12 0.20"], "nearest_slab_atoms_ang": ["Se -2.52 -0.70 -1.93", "Se -0.65 2.54 -1.93", "Se 1.09 -0.63 -2.09", "Se -0.68 -3.45 -2.15", "Se 2.65 2.32 -2.15", "Se -3.93 2.27 -2.09", "Mo -2.22 1.28 -3.74", "Mo -0.70 -1.48 -3.81", "Mo 0.93 1.35 -3.81", "Se 2.64 -3.41 -2.15", "Se 4.27 -0.58 -2.15"]}, "reacted": {"shape": "three-dimensional", "distances_between_neighbours_ang": [2.56, 2.59, 2.8, 2.83, 3.35], "each_atom's_nearest_in_the_slab_ang": ["Se 2.35, Se 2.36, Se 2.42", "Mo 2.61, Se 2.74, Mo 2.77, Se 2.92, Se 2.96", "Mo 2.61, Se 2.69, Se 2.73, Mo 2.77, Se 2.91, Se 2.95", "Se 2.38, Se 2.39, Se 2.40", "Se 2.51, Se 2.65, Se 2.68"], "heights_over_the_clean_slab's_highest_atom_but_H_ang": [1.01, 0.24, 0.24, 1.01, 2.39], "slab_bonds_parted": {"Mo–Se": 6}, "largest_move_of_a_slab_atom_but_H_ang": 2.73, "bader_charge_e": 5.52, "atoms'_Hirshfeld_moments_muB": [0.5, 0.7, 0.7, 0.1, 1.8], "moment_of_the_cell_muB": 4.0, "highest_filled_and_lowest_empty_level_on_the_mesh_from_the_vacuum_eV": [-4.21, -3.97], "distance_to_its_periodic_image_ang": 5.3, "atoms_from_its_middle_ang": ["Ti 1.48 1.06 0.03", "Ti 1.79 3.52 -0.74", "Ti -2.16 -3.31 -0.74", "Ti -0.21 -1.83 0.03", "Ti -0.90 0.55 1.41"], "nearest_slab_atoms_ang": ["Se -0.46 0.30 -1.05", "Se 3.30 0.04 -1.07", "Se 1.62 -2.83 -1.11", "Se -2.04 -1.87 1.58", "Se 0.63 2.69 1.61", "Mo -3.52 -3.74 -2.92", "Mo 1.48 4.92 -2.92", "Se -3.52 -5.59 -1.08", "Mo -0.25 -3.68 -2.71", "Mo 3.08 2.05 -2.70", "Se -0.29 -5.52 -0.98", "Se 4.66 3.03 -0.98", "Se -5.03 -2.75 -1.14", "Se -0.13 5.74 -1.15", "Mo -1.89 -0.96 -2.70", "Mo -0.14 2.14 -2.73", "Mo 1.48 -0.82 -2.69"]}}, "lone_adatom": {"binding_against_the_free_atom_eV": {"r²SCAN+rVV10": 1.97}, "in_r²SCAN+rVV10": {"each_atom's_nearest_in_the_slab_ang": ["Se 2.49, Se 2.49, Se 2.54"], "heights_over_the_clean_slab's_highest_atom_but_H_ang": [1.58], "largest_move_of_a_slab_atom_but_H_ang": 0.13, "bader_charge_e": 1.0, "atoms'_Hirshfeld_moments_muB": [2.3], "moment_of_the_cell_muB": 4.0, "highest_filled_and_lowest_empty_level_on_the_mesh_from_the_vacuum_eV": [-3.73, -3.44]}}, "free_atom's_unpaired_electrons": {"r²SCAN+rVV10": 4.0, "PBEsol": 4.0, "rev-vdW-DF2": 3.5, "HSE06+D3(BJ)": 2.0}, "bulk_metal_cohesive_energy_eV": {"r²SCAN+rVV10": 4.87, "PBEsol": 5.82, "rev-vdW-DF2": 5.38}, "clean_slab_in_r²SCAN+rVV10": {"band_edges_from_the_vacuum_on_a_3x3_mesh_through_Gamma_eV": [-5.58, -4.01]}, "other_runs": "Those of the lone adatom, the clean slab and the other references are in this pair's record of two atoms, and each smaller cluster's in its own.", "notes_on_the_results": {"doubts": ["With 3, 4 and 5 Ti a reacted structure lies lower in r²SCAN+rVV10, so the intact ones that the energies use are only metastable.", "The program questioned the state or energy of the heaped cluster of 4 in HSE06+D3(BJ) (unconfirmed_state)."]}, "run_times": ["relaxations with a learned potential, and not DFT, 5 runs (53 atoms): 1 to 20 s each on one shared H100.", "search for a cluster's structures on the learned potential PET-MAD-S v1.6.0 (53 atoms): 199 s on 8 vCPUs (AMD EPYC).", "search for a cluster's structures on the learned potential PET-OMat-S v1.0.0 (53 atoms): 330 s on 8 vCPUs (AMD EPYC).", "r²SCAN+rVV10 points of a first look at a cluster, in the DFT code, 12 runs (53 atoms): 171 to 725 s each on 8 vCPUs (AMD EPYC, AMD EPYC 9755, Intel Xeon).", "r²SCAN+rVV10 points of a first look at a cluster (first steps chosen on PET-MAD-S v1.6.0, corrected to them), in the DFT code, 8 runs (53 atoms): 216 to 406 s each on 8 vCPUs (AMD EPYC, AMD EPYC 9755, Intel Xeon).", "r²SCAN+rVV10 points of a first look at a cluster (first steps chosen on PET-OMat-S v1.0.0, corrected to them), in the DFT code, 5 runs (53 atoms): 260 to 1,041 s each on 8 vCPUs (AMD EPYC, AMD EPYC 9755, Intel Xeon).", "r²SCAN+rVV10 points that relax a cluster, in the DFT code, 2 runs (53 atoms): 248 to 889 s each on 8 vCPUs (AMD EPYC, Intel Xeon).", "r²SCAN+rVV10 points that relax a cluster (first steps chosen on PET-OMat-S v1.0.0, corrected to them), in the DFT code, 2 runs (53 atoms): 450 to 552 s each on 8 vCPUs (Intel Xeon).", "r²SCAN+rVV10 points that relax a cluster (first steps chosen on PET-MAD-S v1.6.0, corrected to them), in the DFT code, 3 runs (53 atoms): 400 to 890 s each on 8 vCPUs (AMD EPYC, Intel Xeon).", "r²SCAN+rVV10 points that relax a cluster, with the search for lower states, in the DFT code, 2 runs (53 atoms): 1,029 to 1,225 s each on 16 vCPUs (AMD EPYC).", "r²SCAN+rVV10 points that relax a cluster, with the search for lower states (first steps chosen on PET-MAD-S v1.6.0, corrected to them), in the DFT code, 2 runs (53 atoms): 593 to 3,133 s each on 16 vCPUs (AMD EPYC).", "PBEsol points that relax a cluster, with the search for lower states, in the DFT code (53 atoms): 402 s on 16 vCPUs (Intel Xeon).", "rev-vdW-DF2 points that relax a cluster, with the search for lower states, in the DFT code (53 atoms): 342 s on 16 vCPUs (AMD EPYC).", "r²SCAN+rVV10 single points of a cluster lifted off its slab, with the search for lower states, in the DFT code, 2 runs (5 atoms): 1,207 to 2,017 s each on 8 vCPUs (Intel Xeon).", "PBEsol points that relax a cluster, with the search for lower states (first steps chosen on PET-MAD-S v1.6.0, corrected to them), in the DFT code (53 atoms): 666 s on 16 vCPUs (AMD EPYC).", "rev-vdW-DF2 points that relax a cluster, with the search for lower states (first steps chosen on PET-MAD-S v1.6.0, corrected to them), in the DFT code (53 atoms): 515 s on 16 vCPUs (AMD EPYC)."]}